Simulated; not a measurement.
{"material": "R-3m KYS₂(10-14) on I-42d ZnSnSb₂(110)", "family": "junctions of semiconductors and insulators", "design": {"substrate": "ZnSnSb2", "film": "KYS2", "fit": 1}, "method": "One abrupt interface between two stoichiometric slabs in vacuum, at 0 K, with the film strained to the substrate. Indices are on the axes of each space group's standard setting. Each crystal was relaxed beforehand in r²SCAN+rVV10 in VASP. The learned potential PET-MAD ranked its faces and endings, and with D3 chose the arrangement, and but for magnetic metals and some other magnets set the film's thinning and inner displacements and each slab's far face, which DFT holds as they are. r²SCAN+rVV10 in our DFT code (PAW, 480 eV, dipole correction) relaxed up to 6 Å on each side of the interface, and the same atoms of each slab alone, for up to three pairs of endings. The values are those of the pair with the highest work of separation less the cost of its two cuts, which is the potential's less what the bare slabs gain in DFT. Band edges are those of the unstrained bulk crystals in HSE06, plus any spin–orbit shift from r²SCAN in VASP, lined up by the atoms' potentials in each slab's middle, and followed to the interface along any field there.", "check_against_measurements": {"summary": "The valence offsets were compared with published measurements on 103 pairs, whatever face was measured, and the conduction offsets on 40, many of them derived from measured gaps. They were 0.91 and 0.93 eV off (root mean square). Half of the valence offsets were within 0.38 eV, but 19 missed by over 1 eV, and the worst by 3.9 eV. Sorted afterwards, those with a face that is said to be made neutral by a partly filled plane, or with a warning of a field, did no better than predicting no change, and those with a gap of over 6 eV were about 1.2 eV off. The work and the dipole are unchecked. About a fifth of the library was added after this comparison: most of its magnets, ordered alloys and semimetals, every crystal of over 24 atoms, and those with Pr, Nd or a noble gas.", "properties": {"valence offset": {"bar": "missed, with a mean error in a change of 0.92 eV, against a bar of 0.35 and 1.76 for predicting no change", "least_change_taken_as_resolved": "0.95 eV"}, "conduction offset": {"bar": "missed, with a mean error in a change of 0.70 eV, against a bar of 0.35 and 1.42 for predicting no change", "least_change_taken_as_resolved": "0.95 eV"}}}, "known_limit": "Our DFT code often warns that a k-mesh, which is shifted off Γ, lacks the crystal's symmetry. For 107 bulk crystals with that warning, the HSE06 gaps were within 0.1 eV of VASP's. Its effect on the slabs is untested.", "warnings": ["Nothing tests how far the two crystals would react in time, or whether this interface could be grown. Other faces, endings or oxygen contents can give very different values."], "caution": "Some of these results are doubtful; see the notes after them.", "substrate": {"formula": "ZnSnSb2", "space_group": "I-42d", "lattice_lengths_A": [6.287, 6.287, 12.616], "face": "(110)", "cells_in_the_ending": 1, "outer_planes_before_relaxing": "ZnSnSb₂, ZnSnSb₂ at 2.3 Å", "on_the_relaxed_bare_face": "each element's outermost atom lies at a depth of 0.0 Å for Sb, 0.8 Å for Sn and 0.9 Å for Zn", "hse06_gap_eV": 0.36, "r2scan_rvv10_gap_without_spin_orbit_coupling_eV": 0.23, "spin_orbit_coupling_included": true, "bare_ionisation_energy_eV": 4.6, "bare_electron_affinity_eV": 4.24}, "film": {"formula": "KYS2", "space_group": "R-3m", "lattice_lengths_A": [4.027, 4.027, 21.817], "face": "(10-14)", "cells_in_the_ending": 1, "outer_planes_before_relaxing": "KYS, S at 0.4 Å, KYS at 3.1 Å", "on_the_relaxed_bare_face": "each element's outermost atom lies at a depth of 0.0 Å for S, 0.0 Å for K and 0.4 Å for Y", "note": "The lattice lengths are the unstrained crystal's, and the bare levels the strained film's.", "hse06_gap_eV": 3.25, "r2scan_rvv10_gap_without_spin_orbit_coupling_eV": 2.68, "spin_orbit_coupling_included": true, "bare_ionisation_energy_eV": 5.5, "bare_electron_affinity_eV": 2.24}, "fit": "3 cells of KYS₂(10-14) on 2 of ZnSnSb₂(110), with [20-2-1] along [1-10], in 112.2 Å² and 164 atoms; the film is strained by +4.4% and +3.0% in the plane and −1.3% along its normal", "values": {"valence_offset_eV": -1.88, "conduction_offset_eV": 1.01, "work_of_separation_J_per_m2": 0.42, "shortest_distance_across_A": 2.55, "interface_dipole_eV": -0.99, "alignment": "straddling (type I), with the lower conduction edge in ZnSnSb₂ and the higher valence edge in ZnSnSb₂"}, "standard_errors": {}, "definitions": {"valence_offset_eV": "The film's valence edge less the substrate's.", "conduction_offset_eV": "The film's conduction edge less the substrate's.", "work_of_separation_J_per_m2": "The energy to part the interface into two relaxed slabs, with the film still strained.", "shortest_distance_across_A": "The shortest distance between an atom of the substrate and one of the film.", "interface_dipole_eV": "How far joining raises the film's levels against the substrate's, from where a common vacuum level puts them."}, "search": ["the learned potential PET-MAD, with D3's dispersion, relaxed 32 placings, and has a work of separation of 0.42 J/m² for this one", "ZnSnSb₂ ends, before relaxing and in one cell of its face, in ZnSnSb₂, ZnSnSb₂ at 2.3 Å", "KYS₂ ends, before relaxing and in one cell of its face, in KYS, S at 0.4 Å, KYS at 3.1 Å"], "other_endings": [], "bonding": "shortest distance across 2.55 Å (S–Sn, the film's atom first); contacts within 1.17 times their covalent radii and 0.7 Å of both atoms' shortest: S–Sn 0.9 per nm² at 2.55 Å, Y–Sb 1.8 per nm² at 3.17–3.45 Å, K–Sb 2.7 per nm² at 3.23–3.72 Å", "structure": {"cell_A": [[5.122, 7.268, 0.0], [-10.312, 7.268, 0.0], [0.0, 0.0, 56.0]], "symbols": "Sb Zn Sn Sb Sb Zn Sn Sb Sb Zn Sn Sb Sb Zn Sn Sb Sb Zn Sn Sb Sb Zn Sn Sb Sb Zn Sn Sb Sb Zn Sn Sb Sb Zn Sn Sb Sb Zn Sn Sb Sb Zn Sn Sb Sb Zn Sn Sb Sb Zn Sn Sb Sb Zn Sn Sb Sb Zn Sn Sb Sb Zn Sn Sb Sb Zn Sn Sb Sb Zn Sn Sb Sb Zn Sn Sb Sb Zn Sn Sb S K Y S S K Y S S K Y S S K Y S S K Y S S K Y S S K Y S S K Y S S K Y S S K Y S S K Y S S K Y S S K Y S S K Y S S K Y S S K Y S S K Y S S K Y S S K Y S S K Y S S K Y S", "substrate_atoms": 80, "positions_from_the_learned_potential_A": [[-6.65, 10.03, 7.53], [0.83, 7.48, 8.29], [-1.62, 3.93, 8.28], [-1.46, 6.55, 7.49], [2.65, 6.46, 9.88], [-5.11, 14.47, 9.84], [2.55, 3.64, 9.97], [-0.06, 2.57, 10.14], [-1.38, 6.27, 12.07], [-1.3, 3.63, 12.2], [-6.45, 7.27, 12.2], [-6.39, 10.09, 12.32], [0.06, 2.82, 14.31], [2.56, 3.63, 14.43], [0.0, 0.0, 14.43], [2.48, 6.26, 14.55], [-6.53, 9.9, 16.53], [1.26, 7.27, 16.65], [-1.3, 3.63, 16.65], [-1.24, 6.46, 16.77], [2.62, 6.46, 18.75], [0.0, 0.0, 18.87], [2.56, 3.63, 18.87], [-0.08, 2.63, 18.99], [-1.37, 6.26, 20.98], [-1.3, 3.63, 21.09], [-6.45, 7.27, 21.09], [-6.39, 10.09, 21.21], [0.08, 2.82, 23.16], [-7.73, 10.88, 23.37], [-10.31, 7.26, 23.32], [2.48, 6.25, 23.44], [-6.58, 9.89, 25.54], [-6.36, 7.27, 25.61], [-1.29, 3.65, 25.48], [-1.21, 6.47, 25.63], [2.5, 6.59, 27.85], [4.83, 7.46, 27.23], [2.47, 3.8, 27.85], [-0.17, 2.74, 27.84], [1.07, 10.03, 7.53], [-6.89, 7.48, 8.29], [-4.22, 11.2, 8.28], [-9.18, 6.55, 7.49], [-5.07, 6.46, 9.88], [-2.51, 7.2, 9.84], [-5.17, 3.64, 9.97], [-2.65, 9.84, 10.14], [-3.98, 13.54, 12.07], [-3.89, 10.9, 12.2], [1.26, 7.27, 12.2], [-3.8, 2.82, 12.32], [-2.54, 10.09, 14.31], [-0.03, 10.9, 14.43], [-2.6, 7.27, 14.43], [-5.23, 6.26, 14.55], [1.19, 9.9, 16.53], [-6.45, 7.27, 16.65], [-3.89, 10.9, 16.65], [-8.95, 6.46, 16.77], [-5.1, 6.46, 18.75], [-2.6, 7.27, 18.87], [-0.03, 10.9, 18.87], [-2.67, 9.9, 18.99], [-3.97, 13.53, 20.98], [-3.89, 10.9, 21.09], [1.26, 7.27, 21.09], [-3.8, 2.82, 21.21], [-2.54, 10.09, 23.17], [-5.17, 3.66, 23.28], [-2.58, 7.28, 23.3], [-5.22, 6.29, 23.44], [1.2, 9.84, 25.33], [1.33, 7.21, 25.63], [-3.95, 10.88, 25.49], [-8.87, 6.42, 25.6], [-5.3, 6.46, 27.91], [-3.01, 7.42, 27.23], [-0.41, 11.11, 27.21], [-2.85, 9.95, 27.95], [-5.15, 6.18, 48.51], [-1.91, 7.13, 48.49], [-4.42, 3.57, 48.16], [-2.12, 10.48, 48.2], [-7.95, 5.86, 45.54], [-4.73, 6.78, 45.48], [-2.21, 10.35, 45.48], [-1.56, 7.63, 45.32], [-2.22, 10.34, 42.72], [-4.14, 3.96, 42.56], [-1.58, 7.59, 42.56], [-4.38, 7.27, 42.4], [-5.05, 9.97, 39.82], [-1.85, 10.86, 39.66], [-4.41, 7.22, 39.66], [-3.78, 4.48, 39.5], [-4.45, 7.18, 36.92], [-1.25, 8.06, 36.76], [-3.81, 4.43, 36.76], [-1.49, 11.37, 36.6], [-7.29, 6.83, 34.0], [-4.09, 7.69, 33.87], [-1.5, 11.37, 33.86], [-0.87, 8.61, 33.81], [-1.51, 11.26, 31.17], [-3.42, 4.95, 30.71], [-0.95, 8.49, 31.18], [-3.64, 8.29, 30.93], [-8.59, 8.61, 48.51], [-5.35, 9.55, 48.49], [-7.86, 5.99, 48.16], [-5.56, 12.91, 48.2], [-1.08, 1.01, 45.54], [-8.17, 9.2, 45.48], [-5.65, 12.77, 45.48], [-4.99, 10.06, 45.32], [-5.66, 12.76, 42.72], [-7.58, 6.38, 42.56], [-5.02, 10.02, 42.56], [-7.82, 9.69, 42.4], [1.82, 5.13, 39.82], [-5.29, 13.28, 39.66], [-7.85, 9.64, 39.66], [-7.21, 6.9, 39.5], [-7.88, 9.6, 36.92], [-4.69, 10.49, 36.76], [-7.25, 6.85, 36.76], [-4.93, 13.8, 36.6], [-0.4, 1.96, 34.03], [-7.53, 10.11, 33.77], [-4.96, 13.74, 33.8], [-4.35, 11.01, 33.67], [-5.01, 13.65, 31.09], [-6.97, 7.28, 30.8], [-4.21, 10.93, 30.98], [-7.09, 10.67, 30.27], [-1.71, 3.76, 48.51], [1.53, 4.71, 48.49], [-0.98, 1.15, 48.16], [1.32, 8.06, 48.2], [-4.51, 3.44, 45.54], [-1.3, 4.35, 45.48], [1.23, 7.93, 45.48], [1.88, 5.21, 45.32], [1.22, 7.92, 42.72], [-0.7, 1.54, 42.56], [1.86, 5.17, 42.56], [-0.94, 4.85, 42.4], [-1.61, 7.55, 39.82], [1.58, 8.43, 39.66], [-0.98, 4.8, 39.66], [-0.34, 2.05, 39.5], [-1.01, 4.76, 36.92], [2.19, 5.64, 36.76], [-0.37, 2.01, 36.76], [1.95, 8.95, 36.6], [-3.84, 4.4, 34.01], [-0.67, 5.29, 33.87], [1.93, 8.94, 33.87], [2.56, 6.16, 33.69], [1.82, 8.92, 31.16], [-0.14, 2.51, 31.05], [2.41, 6.26, 30.97], [-0.27, 5.9, 30.88]], "relaxed_positions_A": [[-6.65, 10.03, 7.53], [0.83, 7.48, 8.29], [-1.62, 3.93, 8.28], [-1.46, 6.55, 7.49], [2.65, 6.46, 9.88], [-5.11, 14.47, 9.84], [2.55, 3.64, 9.97], [-0.06, 2.57, 10.14], [-1.38, 6.27, 12.07], [-1.3, 3.63, 12.2], [-6.45, 7.27, 12.2], [-6.39, 10.09, 12.32], [0.06, 2.82, 14.31], [2.56, 3.63, 14.43], [0.0, 0.0, 14.43], [2.48, 6.26, 14.55], [-6.53, 9.9, 16.53], [1.26, 7.27, 16.65], [-1.3, 3.63, 16.65], [-1.24, 6.46, 16.77], [2.62, 6.46, 18.75], [0.0, 0.0, 18.87], [2.56, 3.63, 18.87], [-0.08, 2.63, 18.99], [-1.37, 6.26, 20.98], [-1.3, 3.63, 21.09], [-6.45, 7.27, 21.09], [-6.39, 10.09, 21.21], [0.08, 2.83, 23.17], [-7.72, 10.87, 23.38], [-10.31, 7.28, 23.31], [2.49, 6.25, 23.45], [-6.57, 9.87, 25.57], [-6.34, 7.24, 25.59], [-1.31, 3.67, 25.48], [-1.2, 6.49, 25.63], [2.5, 6.61, 27.86], [4.83, 7.46, 27.23], [2.47, 3.81, 27.85], [-0.18, 2.74, 27.84], [1.07, 10.03, 7.53], [-6.89, 7.48, 8.29], [-4.22, 11.2, 8.28], [-9.18, 6.55, 7.49], [-5.07, 6.46, 9.88], [-2.51, 7.2, 9.84], [-5.17, 3.64, 9.97], [-2.65, 9.84, 10.14], [-3.98, 13.54, 12.07], [-3.89, 10.9, 12.2], [1.26, 7.27, 12.2], [-3.8, 2.82, 12.32], [-2.54, 10.09, 14.31], [-0.03, 10.9, 14.43], [-2.6, 7.27, 14.43], [-5.23, 6.26, 14.55], [1.19, 9.9, 16.53], [-6.45, 7.27, 16.65], [-3.89, 10.9, 16.65], [-8.95, 6.46, 16.77], [-5.1, 6.46, 18.75], [-2.6, 7.27, 18.87], [-0.03, 10.9, 18.87], [-2.67, 9.9, 18.99], [-3.97, 13.53, 20.98], [-3.89, 10.9, 21.09], [1.26, 7.27, 21.09], [-3.8, 2.82, 21.21], [-2.54, 10.09, 23.17], [-5.18, 3.65, 23.28], [-2.58, 7.28, 23.3], [-5.21, 6.27, 23.43], [1.19, 9.84, 25.36], [1.34, 7.2, 25.62], [-3.94, 10.9, 25.48], [-8.87, 6.44, 25.61], [-5.29, 6.53, 27.94], [-2.99, 7.46, 27.23], [-0.42, 11.19, 27.19], [-2.86, 10.0, 27.96], [-5.16, 6.18, 48.52], [-1.93, 7.12, 48.5], [-4.43, 3.57, 48.16], [-2.14, 10.48, 48.21], [-7.97, 5.85, 45.55], [-4.75, 6.77, 45.48], [-2.23, 10.35, 45.49], [-1.57, 7.63, 45.33], [-2.23, 10.34, 42.73], [-4.16, 3.95, 42.57], [-1.6, 7.59, 42.57], [-4.4, 7.26, 42.41], [-5.07, 9.97, 39.83], [-1.87, 10.85, 39.67], [-4.43, 7.22, 39.67], [-3.79, 4.47, 39.51], [-4.46, 7.17, 36.93], [-1.27, 8.06, 36.77], [-3.82, 4.42, 36.77], [-1.5, 11.37, 36.61], [-7.3, 6.82, 34.0], [-4.11, 7.68, 33.88], [-1.5, 11.37, 33.87], [-0.88, 8.61, 33.82], [-1.51, 11.25, 31.16], [-3.43, 4.92, 30.74], [-0.96, 8.48, 31.2], [-3.66, 8.28, 30.91], [-8.6, 8.6, 48.52], [-5.36, 9.55, 48.5], [-7.87, 5.99, 48.16], [-5.57, 12.9, 48.21], [-1.09, 1.01, 45.55], [-8.19, 9.19, 45.48], [-5.66, 12.77, 45.49], [-5.01, 10.05, 45.33], [-5.67, 12.76, 42.73], [-7.6, 6.38, 42.57], [-5.03, 10.01, 42.57], [-7.83, 9.69, 42.41], [1.81, 5.12, 39.83], [-5.31, 13.27, 39.67], [-7.87, 9.64, 39.67], [-7.23, 6.89, 39.51], [-7.9, 9.6, 36.93], [-4.7, 10.48, 36.77], [-7.26, 6.85, 36.77], [-4.94, 13.79, 36.61], [-0.41, 1.96, 34.03], [-7.54, 10.1, 33.79], [-4.97, 13.74, 33.82], [-4.35, 11.0, 33.67], [-5.03, 13.64, 31.09], [-7.01, 7.27, 30.82], [-4.21, 10.93, 31.0], [-7.11, 10.67, 30.26], [-1.73, 3.76, 48.52], [1.51, 4.7, 48.5], [-1.0, 1.14, 48.16], [1.3, 8.06, 48.21], [-4.53, 3.43, 45.55], [-1.31, 4.35, 45.48], [1.21, 7.92, 45.49], [1.86, 5.2, 45.33], [1.2, 7.91, 42.73], [-0.72, 1.53, 42.57], [1.84, 5.16, 42.57], [-0.96, 4.84, 42.41], [-1.63, 7.54, 39.83], [1.57, 8.43, 39.67], [-0.99, 4.79, 39.67], [-0.36, 2.05, 39.51], [-1.03, 4.75, 36.93], [2.17, 5.64, 36.77], [-0.39, 2.0, 36.77], [1.93, 8.95, 36.61], [-3.85, 4.39, 34.01], [-0.68, 5.28, 33.88], [1.92, 8.94, 33.88], [2.55, 6.15, 33.7], [1.81, 8.91, 31.16], [-0.16, 2.49, 31.06], [2.4, 6.25, 31.0], [-0.27, 5.89, 30.88]], "largest_force_eV_per_A": 0.046}, "notes_on_the_results": {"warnings": ["r²SCAN all but closes ZnSnSb₂'s gap, so its edges are less sure.", "In the slab of KYS₂, the elements' potentials have shifted from the bulk's by amounts that differ by 0.27 eV, and their mean places its edges."]}, "run_times": ["structure search with the learned potential PET-MAD and D3 (164 atoms): 228 s on 16 vCPUs (AMD EPYC).", "r²SCAN+rVV10 potentials and edges of a bulk crystal in our DFT code, 2 runs (4 to 8 atoms): 8 to 10 s each on 16 vCPUs (AMD EPYC, Intel Xeon).", "HSE06 band edges of a bulk crystal in our DFT code, 2 runs (4 to 8 atoms): 9 to 34 s each on 16 vCPUs (AMD EPYC, Intel Xeon).", "r²SCAN+rVV10 relaxation of a slab in our DFT code, 3 runs (80 to 164 atoms): 58 to 576 s each on 16 vCPUs (AMD EPYC, Intel Xeon).", "r²SCAN+rVV10 single point of a slab in our DFT code, 3 runs (80 to 164 atoms): 67 to 506 s each on 16 vCPUs (Intel Xeon)."]}